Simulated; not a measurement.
{"property": "nucleation of a metal on a surface: a small cluster, flat against heaped", "metal": "Pt", "atoms": 3, "substrate": "Pt(111)", "series": ["Pt clusters on Pt(111), by the number of atoms", "Clusters of 3 atoms on Pt(111), by the metal", "Clusters of 3 Pt atoms, by the substrate"], "slab": "The slab was cut from the bulk crystal, and its lowest 32 atoms are held. Its cell has 64 atoms.", "method": "Plane-wave PAW DFT, with a dipole correction, a 3×3 k-mesh and 0.15 eV of Gaussian smearing, from which the energies are extrapolated to none. r²SCAN+rVV10 (cutoff 570 eV) chose the structures. RPBE (420 eV) and PBEsol (420 eV) relaxed those again wherever they give a value, with no wider search. Each of these has its own lattice constant. In the DFT code each final energy had a search for lower electronic states with collinear spins, which doesn't try every magnetic order. There is no spin–orbit, zero-point or thermal term, and no vibrations were calculated. The free atom is in each method's lowest state, which needn't be the real atom's.", "search": "The learned potentials PET-MAD-S v1.6.0 and PET-OMat-S v1.0.0 (with D3) relaxed 200 random, grown and altered starts, and any that split or came within 4.3 Å of its periodic image was dropped. r²SCAN+rVV10 at 450 eV on a 2×2 k-mesh shifted off Γ began to relax 10 of their low structures, and went on with 6, of which 3 had the full settings. A potential also chose some of the relaxations' steps, but every structure here ends on DFT's own forces (at most 0.06 eV/Å, or 0.08 in the other relaxed methods).", "definitions": "A cluster is heaped if an atom sits on top of others, or stands over 1.2 Å above one and clearly further from the slab, so an upright one counts. Any other is called flat, and can be tilted, puckered or even three-dimensional. Either may be a saddle. One under which a bond of the slab has parted counts apart, as reacted. Reactions, alloying and defects weren't searched for. But for their difference, the energies are of the lower of flat and heaped, and a positive binding is a gain.", "known_errors": "This method missed our own marks against measurements. In r²SCAN+rVV10, dimers' binding on metals had a median error of 47% (0.09 eV; always guessing the measured median gives 34%), too strong in 6 of 14, with the right sign in 10 of 11 changes over 0.1 eV. Lone atoms' binding, nearly all on metals, had a median error of 26% (0.53 eV; always guessing the measured median gives 15%), too strong in 21 of 26, with the right sign in 48 of 62 changes over 0.1 eV. Whether the flat cluster of six is the lower gave the observed wetting in 50 of 59 pairs, and wrongly said 'wets' in 9 and 'does not wet' in 0, while guessing that metals alone are wetted gets 50. No nitride, silica or passivated face was among these. A search of twice the effort from another seed, on 25 random pairs of this sort, ended over 0.1 eV lower for 8 of 129 structures and as much higher for 1 (by at most 1.2 eV, or 11% of that one's binding against free atoms). It found 6 forms that the first hadn't, and missed 3. With a denser mesh (and a metal one layer thicker) or a wider sheet, the binding per atom of 12 clusters of four against free atoms moved by at most 0.09 eV (2%). Heaped less flat moved by at most 0.11 eV (10% of its mean size), but for one case whose new search missed the lowest heap, by 2.0 eV.", "doubts": ["Some of these results are doubtful; see the notes after them."], "energies_eV": {"heaped less flat, for the whole cluster (positive if flat is lower)": {"r²SCAN+rVV10": 1.31, "RPBE": 0.87, "PBEsol": 1.18}, "binding per atom, against lone adatoms": {"r²SCAN+rVV10": 0.35, "RPBE": 0.28, "PBEsol": 0.42}, "binding of the last atom, against a lone adatom": {"r²SCAN+rVV10": 0.74, "RPBE": 0.6, "PBEsol": 0.83}, "energy per atom over the bulk metal": {"r²SCAN+rVV10": 0.91, "RPBE": 0.68, "PBEsol": 1.0}, "binding per atom, against free atoms": {"r²SCAN+rVV10": 5.19, "RPBE": 4.15, "PBEsol": 5.41}}, "agreement_on_the_sign": {"heaped less flat, for the whole cluster (positive if flat is lower)": "all 3 methods agree", "binding per atom, against lone adatoms": "all 3 methods agree"}, "structures_in_r²SCAN+rVV10": {"surface_cell_ang": [[11.1, 0.0], [5.55, 9.62]], "flat": {"shape": "a line", "raised_atoms": 0, "distances_between_neighbours_ang": [2.55, 2.55], "each_atom's_nearest_in_the_slab_ang": ["Pt 2.55, Pt 2.58, Pt 2.67", "Pt 2.57, Pt 2.66, Pt 2.66", "Pt 2.55, Pt 2.58, Pt 2.67"], "heights_over_the_clean_slab's_highest_atom_but_H_ang": [1.96, 1.93, 1.97], "largest_move_of_a_slab_atom_but_H_ang": 0.18, "bader_charge_e": -0.15, "atoms'_Hirshfeld_moments_muB": [0.0, 0.0, 0.0], "moment_of_the_cell_muB": 0.0, "work_function_eV": 5.19, "binding_within_the_cluster_lifted_off_and_frozen_eV": 5.83, "binding_of_that_frozen_cluster_to_the_slab_eV": 9.76, "distance_to_its_periodic_image_ang": 6.0, "atoms_from_its_middle_ang": ["Pt 1.28 2.20 0.01", "Pt -0.02 0.01 -0.02", "Pt -1.27 -2.21 0.01"], "nearest_slab_atoms_ang": ["Pt 2.79 1.59 -1.95", "Pt 0.02 -3.21 -1.95", "Pt 1.43 -0.82 -1.98", "Pt -0.22 1.74 -2.04", "Pt -1.62 -0.68 -2.04", "Pt -2.92 -3.18 -1.86", "Pt 1.30 4.12 -1.86"]}, "heaped": {"shape": "planar", "raised_atoms": 1, "distances_between_neighbours_ang": [2.46, 2.46, 2.61], "each_atom's_nearest_in_the_slab_ang": ["Pt 4.30", "Pt 2.55, Pt 2.59, Pt 2.63", "Pt 2.55, Pt 2.59, Pt 2.63"], "heights_over_the_clean_slab's_highest_atom_but_H_ang": [4.04, 1.96, 1.96], "largest_move_of_a_slab_atom_but_H_ang": 0.16, "bader_charge_e": -0.03, "atoms'_Hirshfeld_moments_muB": [0.2, 0.3, 0.3], "moment_of_the_cell_muB": 1.8, "work_function_eV": 5.33, "binding_within_the_cluster_lifted_off_and_frozen_eV": 7.29, "binding_of_that_frozen_cluster_to_the_slab_eV": 6.98, "distance_to_its_periodic_image_ang": 8.5, "atoms_from_its_middle_ang": ["Pt 0.11 -0.06 1.38", "Pt -0.71 -1.10 -0.69", "Pt 0.60 1.16 -0.69"], "nearest_slab_atoms_ang": ["Pt 2.07 0.44 -2.65", "Pt 0.66 -2.01 -2.65", "Pt -2.26 -1.99 -2.57", "Pt 0.60 2.95 -2.57", "Pt -0.93 0.53 -2.75"]}}, "lone_adatom": {"binding_against_the_free_atom_eV": {"r²SCAN+rVV10": 4.84, "RPBE": 3.87, "PBEsol": 4.99}, "in_r²SCAN+rVV10": {"each_atom's_nearest_in_the_slab_ang": ["Pt 2.54, Pt 2.54, Pt 2.54"], "heights_over_the_clean_slab's_highest_atom_but_H_ang": [1.86], "largest_move_of_a_slab_atom_but_H_ang": 0.14, "bader_charge_e": -0.04, "atoms'_Hirshfeld_moments_muB": [0.0], "moment_of_the_cell_muB": 0.0, "work_function_eV": 5.41}}, "free_atom's_unpaired_electrons": {"r²SCAN+rVV10": 2.0, "RPBE": 2.0, "PBEsol": 2.0}, "bulk_metal_cohesive_energy_eV": {"r²SCAN+rVV10": 6.11, "RPBE": 4.83, "PBEsol": 6.41}, "clean_slab_in_r²SCAN+rVV10": {"work_function_eV": 5.83}, "other_runs": "Those of the lone adatom, the clean slab and the other references are in this pair's record of two atoms, and each smaller cluster's in its own.", "notes_on_the_results": {"doubts": ["The program questioned the state or energy of the lone adatom in r²SCAN+rVV10 (unconfirmed_nonmagnetic_state), the flat cluster of 2 in r²SCAN+rVV10 (unconfirmed_nonmagnetic_state), the heaped cluster of 2 in r²SCAN+rVV10 (unconfirmed_state), the flat cluster in r²SCAN+rVV10 (unconfirmed_nonmagnetic_state), the heaped cluster in r²SCAN+rVV10 (unconfirmed_state), the clean slab in r²SCAN+rVV10 (unconfirmed_nonmagnetic_state) and the free atom in PBEsol (fractionally_occupied_shell)."]}, "run_times": ["search for a cluster's structures on the learned potential PET-MAD-S v1.6.0 (67 atoms): 376 s on 8 vCPUs (AMD EPYC).", "search for a cluster's structures on the learned potential PET-OMat-S v1.0.0 (67 atoms): 293 s on 8 vCPUs (AMD EPYC).", "r²SCAN+rVV10 points of a first look at a cluster (first steps chosen on PET-MAD-S v1.6.0, corrected to them), in the DFT code, 6 runs (67 atoms): 74 to 320 s each on 8 vCPUs (AMD EPYC, AMD EPYC 9755, Intel Xeon).", "r²SCAN+rVV10 points of a first look at a cluster (first steps chosen on PET-OMat-S v1.0.0, corrected to them), in the DFT code, 4 runs (67 atoms): 85 to 183 s each on 8 vCPUs (AMD EPYC, AMD EPYC 9755, Intel Xeon).", "r²SCAN+rVV10 points that relax a cluster (first steps chosen on PET-OMat-S v1.0.0, corrected to them), in the DFT code, 2 runs (67 atoms): 126 to 320 s each on 8 vCPUs (Intel Xeon).", "r²SCAN+rVV10 points that relax a cluster, with the search for lower states (first steps chosen on PET-OMat-S v1.0.0, corrected to them), in the DFT code (67 atoms): 2,430 s on 16 vCPUs (Intel Xeon).", "r²SCAN+rVV10 points that relax a cluster, with the search for lower states (first steps chosen on PET-MAD-S v1.6.0, corrected to them), in the DFT code, 2 runs (67 atoms): 2,141 to 6,353 s each on 16 vCPUs (AMD EPYC, Intel Xeon).", "RPBE points that relax a cluster, with the search for lower states (first steps chosen on PET-OMat-S v1.0.0, corrected to them), in the DFT code (67 atoms): 414 s on 16 vCPUs (AMD EPYC).", "PBEsol points that relax a cluster, with the search for lower states (first steps chosen on PET-OMat-S v1.0.0, corrected to them), in the DFT code (67 atoms): 326 s on 16 vCPUs (AMD EPYC).", "r²SCAN+rVV10 single points of a cluster lifted off its slab, with the search for lower states, in the DFT code, 2 runs (3 atoms): 328 to 377 s each on 8 vCPUs (AMD EPYC 9755, Intel Xeon).", "RPBE points that relax a cluster, with the search for lower states (first steps chosen on PET-MAD-S v1.6.0, corrected to them), in the DFT code (67 atoms): 424 s on 16 vCPUs (AMD EPYC).", "PBEsol points that relax a cluster, with the search for lower states (first steps chosen on PET-MAD-S v1.6.0, corrected to them), in the DFT code (67 atoms): 528 s on 16 vCPUs (Intel Xeon)."]}